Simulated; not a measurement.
{"series": "On W(110) with an adatom, one W atom takes one CO after another", "what_changes": "their number", "about": "These values are gathered from the members' own records, and the series may have further members that aren't given here. A pair of members is compared in the methods that have both. The methods disagree on it if two put it in opposite orders, each by more than any stated margin, and it's otherwise too close to tell if one is within that margin. Signs are counted likewise. A percentage is null where the mean size is within the margin. Agreement between methods doesn't show that they're right.", "quantities": [{"quantity": "the energy to take up the last ligand, in eV", "methods_and_checks": ["A model of a step in thermal atomic layer etching. Materials and reagents are varied systematically, so this pair needn't be a known or workable etch. Each value is the energy of its equation's right side less the left, so a large positive one is a very unfavourable step. What isn't in square brackets is a gas. Each gas is the one written molecule, though some would condense or form dimers, as those of Al and Ga do strongly. Plane-wave PAW DFT, with no zero-point terms. Learned potentials proposed the structures, r²SCAN+rVV10 converged them, and any other method is a single point on those. RPBE has no dispersion term, so can put a state that dispersion binds, as it does a large adsorbed molecule, far too high. This sort of step hasn't been checked against measurements on surfaces."], "members": [{"member": "1", "note": "[surface] + CO → [W with 1 CO]. No carbonyl was checked against measurements, and these methods may all bind CO far too strongly. The hybrids bind two CO to gaseous CoCl₂, NiCl₂ and CuCl 24 to 59% more weakly than r²SCAN+rVV10 does. The surface has reduced one CO or more, by their Bader charges. With 1 CO, a CO is bound side-on, by its O too. By a learned potential, the surface with 1 CO on its W atom is metastable by about 1.5 eV.", "r²SCAN+rVV10": -2.4, "rev-vdW-DF2": -2.15, "RPBE": -1.57}, {"member": "2", "note": "[W with 1 CO] + CO → [W with 2 CO]. No carbonyl was checked against measurements, and these methods may all bind CO far too strongly. The hybrids bind two CO to gaseous CoCl₂, NiCl₂ and CuCl 24 to 59% more weakly than r²SCAN+rVV10 does. The surface has reduced one CO or more, by their Bader charges. With 1 CO, a CO is bound side-on, by its O too. With 2 CO, a ligand lies over 0.3 Å nearer to a terrace atom than to the adatom, but still has a bond to both. With 2 CO, a CO is bound side-on, by its O too. By a learned potential, the surface with 1 CO on its W atom is metastable by about 1.5 eV.", "r²SCAN+rVV10": -3.21, "rev-vdW-DF2": -2.99, "RPBE": -2.28}, {"member": "3", "note": "[W with 2 CO] + CO → [W with 3 CO]. No carbonyl was checked against measurements, and these methods may all bind CO far too strongly. The hybrids bind two CO to gaseous CoCl₂, NiCl₂ and CuCl 24 to 59% more weakly than r²SCAN+rVV10 does. With 2 CO, a ligand lies over 0.3 Å nearer to a terrace atom than to the adatom, but still has a bond to both. The surface has reduced one CO or more, by their Bader charges. With 2 CO, a CO is bound side-on, by its O too. With 3 CO, a ligand lies over 0.3 Å nearer to a terrace atom than to the adatom, but still has a bond to both. With 3 CO, a CO is bound side-on, by its O too. By a learned potential, the surface with 3 CO on its W atom is metastable by about 1.6 eV.", "r²SCAN+rVV10": -2.05, "rev-vdW-DF2": -1.91, "RPBE": -1.32}, {"member": "4", "note": "[W with 3 CO] + CO → [W with 4 CO]. No carbonyl was checked against measurements, and these methods may all bind CO far too strongly. The hybrids bind two CO to gaseous CoCl₂, NiCl₂ and CuCl 24 to 59% more weakly than r²SCAN+rVV10 does. With 3 CO, a ligand lies over 0.3 Å nearer to a terrace atom than to the adatom, but still has a bond to both. The surface has reduced one CO or more, by their Bader charges. With 3 CO, a CO is bound side-on, by its O too. With 4 CO, a ligand lies over 0.3 Å nearer to a terrace atom than to the adatom, but still has a bond to both. With 4 CO, a CO is bound side-on, by its O too. By a learned potential, the surface with 3 CO on its W atom is metastable by about 1.6 eV.", "r²SCAN+rVV10": -2.3, "rev-vdW-DF2": -2.15, "RPBE": -1.45}, {"member": "5", "note": "[W with 4 CO] + CO → [W with 5 CO]. No carbonyl was checked against measurements, and these methods may all bind CO far too strongly. The hybrids bind two CO to gaseous CoCl₂, NiCl₂ and CuCl 24 to 59% more weakly than r²SCAN+rVV10 does. With 4 CO, a ligand lies over 0.3 Å nearer to a terrace atom than to the adatom, but still has a bond to both. The surface has reduced one CO or more, by their Bader charges. With 4 CO, a CO is bound side-on, by its O too. With 5 CO, a ligand lies over 0.3 Å nearer to a terrace atom than to the adatom, but still has a bond to both. With 5 CO, a CO is bound side-on, by its O too. By a learned potential, the surface with 5 CO on its W atom is metastable by about 0.6 eV.", "r²SCAN+rVV10": -1.7, "rev-vdW-DF2": -1.6, "RPBE": -1.25}, {"member": "6", "note": "No reliable value was found."}], "agreement": {"margin": 0.03, "all methods but RPBE": {"on_each_member's_sign": {"agree": 5, "disagree": 0}, "on_each_pair's_order": {"agree": 9, "disagree": 0, "too_close_to_tell": 1}}, "all methods": {"on_each_member's_sign": {"agree": 5, "disagree": 0}, "on_each_pair's_order": {"agree": 9, "disagree": 0, "too_close_to_tell": 1}}, "rev-vdW-DF2 against r²SCAN+rVV10": {"on_each_member's_sign": {"agree": 5, "disagree": 0}, "on_each_pair's_order": {"agree": 9, "disagree": 0, "too_close_to_tell": 1}, "mean_difference": 0.172, "mean_absolute_difference_as_percent_of_the_mean_size": 7.4, "mean_absolute_difference_in_changes_between_members_as_percent_of_their_mean_size": 11.3}, "RPBE against r²SCAN+rVV10": {"on_each_member's_sign": {"agree": 5, "disagree": 0}, "on_each_pair's_order": {"agree": 10, "disagree": 0}, "mean_difference": 0.758, "mean_absolute_difference_as_percent_of_the_mean_size": 32.5, "mean_absolute_difference_in_changes_between_members_as_percent_of_their_mean_size": 32.0}}}, {"quantity": "the energy for the atom to leave with its ligands, in eV", "methods_and_checks": ["A model of a step in thermal atomic layer etching. Materials and reagents are varied systematically, so this pair needn't be a known or workable etch. Each value is the energy of its equation's right side less the left, so a large positive one is a very unfavourable step. What isn't in square brackets is a gas. Each gas is the one written molecule, though some would condense or form dimers, as those of Al and Ga do strongly. Plane-wave PAW DFT, with no zero-point terms. Learned potentials proposed the structures, r²SCAN+rVV10 converged them, and any other method is a single point on those. RPBE has no dispersion term, so can put a state that dispersion binds, as it does a large adsorbed molecule, far too high. This sort of step hasn't been checked against measurements on surfaces."], "members": [{"member": "1", "note": "[W with 1 CO] → [flat surface] + W(CO). No carbonyl was checked against measurements, and these methods may all bind CO far too strongly. The hybrids bind two CO to gaseous CoCl₂, NiCl₂ and CuCl 24 to 59% more weakly than r²SCAN+rVV10 does. The surface has reduced one CO or more, by their Bader charges. With 1 CO, a CO is bound side-on, by its O too. By a learned potential, the surface with 1 CO on its W atom is metastable by about 1.5 eV.", "r²SCAN+rVV10": 8.24, "rev-vdW-DF2": 8.27, "RPBE": 6.92}, {"member": "2", "note": "[W with 2 CO] → [flat surface] + W(CO)₂. No carbonyl was checked against measurements, and these methods may all bind CO far too strongly. The hybrids bind two CO to gaseous CoCl₂, NiCl₂ and CuCl 24 to 59% more weakly than r²SCAN+rVV10 does. With 2 CO, a ligand lies over 0.3 Å nearer to a terrace atom than to the adatom, but still has a bond to both. The surface has reduced one CO or more, by their Bader charges. With 2 CO, a CO is bound side-on, by its O too.", "r²SCAN+rVV10": 8.9, "rev-vdW-DF2": 8.53, "RPBE": 6.79}, {"member": "3", "note": "[W with 3 CO] → [flat surface] + W(CO)₃. No carbonyl was checked against measurements, and these methods may all bind CO far too strongly. The hybrids bind two CO to gaseous CoCl₂, NiCl₂ and CuCl 24 to 59% more weakly than r²SCAN+rVV10 does. With 3 CO, a ligand lies over 0.3 Å nearer to a terrace atom than to the adatom, but still has a bond to both. The surface has reduced one CO or more, by their Bader charges. With 3 CO, a CO is bound side-on, by its O too. By a learned potential, the surface with 3 CO on its W atom is metastable by about 1.6 eV.", "r²SCAN+rVV10": 7.84, "rev-vdW-DF2": 7.3, "RPBE": 5.26}, {"member": "4", "note": "[W with 4 CO] → [flat surface] + W(CO)₄. No carbonyl was checked against measurements, and these methods may all bind CO far too strongly. The hybrids bind two CO to gaseous CoCl₂, NiCl₂ and CuCl 24 to 59% more weakly than r²SCAN+rVV10 does. With 4 CO, a ligand lies over 0.3 Å nearer to a terrace atom than to the adatom, but still has a bond to both. The surface has reduced one CO or more, by their Bader charges. With 4 CO, a CO is bound side-on, by its O too.", "r²SCAN+rVV10": 7.98, "rev-vdW-DF2": 7.37, "RPBE": 4.85}, {"member": "5", "note": "[W with 5 CO] → [flat surface] + W(CO)₅. No carbonyl was checked against measurements, and these methods may all bind CO far too strongly. The hybrids bind two CO to gaseous CoCl₂, NiCl₂ and CuCl 24 to 59% more weakly than r²SCAN+rVV10 does. With 5 CO, a ligand lies over 0.3 Å nearer to a terrace atom than to the adatom, but still has a bond to both. The surface has reduced one CO or more, by their Bader charges. With 5 CO, a CO is bound side-on, by its O too. By a learned potential, the surface with 5 CO on its W atom is metastable by about 0.6 eV.", "r²SCAN+rVV10": 7.54, "rev-vdW-DF2": 6.92, "RPBE": 4.3}, {"member": "6", "note": "No reliable value was found."}], "agreement": {"margin": 0.03, "all methods but RPBE": {"on_each_member's_sign": {"agree": 5, "disagree": 0}, "on_each_pair's_order": {"agree": 10, "disagree": 0}}, "all methods": {"on_each_member's_sign": {"agree": 5, "disagree": 0}, "on_each_pair's_order": {"agree": 8, "disagree": 2}}, "rev-vdW-DF2 against r²SCAN+rVV10": {"on_each_member's_sign": {"agree": 5, "disagree": 0}, "on_each_pair's_order": {"agree": 10, "disagree": 0}, "mean_difference": -0.422, "mean_absolute_difference_as_percent_of_the_mean_size": 5.4, "mean_absolute_difference_in_changes_between_members_as_percent_of_their_mean_size": 49.4}, "RPBE against r²SCAN+rVV10": {"on_each_member's_sign": {"agree": 5, "disagree": 0}, "on_each_pair's_order": {"agree": 8, "disagree": 2}, "mean_difference": -2.48, "mean_absolute_difference_as_percent_of_the_mean_size": 30.6, "mean_absolute_difference_in_changes_between_members_as_percent_of_their_mean_size": 155.8}}}, {"quantity": "the energy of the whole removal from this site, in eV", "methods_and_checks": ["A model of a step in thermal atomic layer etching. Materials and reagents are varied systematically, so this pair needn't be a known or workable etch. Each value is the energy of its equation's right side less the left, so a large positive one is a very unfavourable step. What isn't in square brackets is a gas. Each gas is the one written molecule, though some would condense or form dimers, as those of Al and Ga do strongly. Plane-wave PAW DFT, with no zero-point terms. Learned potentials proposed the structures, r²SCAN+rVV10 converged them, and any other method is a single point on those. RPBE has no dispersion term, so can put a state that dispersion binds, as it does a large adsorbed molecule, far too high. This sort of step hasn't been checked against measurements on surfaces."], "members": [{"member": "1", "note": "[surface] + CO → [flat surface] + W(CO). No carbonyl was checked against measurements, and these methods may all bind CO far too strongly. The hybrids bind two CO to gaseous CoCl₂, NiCl₂ and CuCl 24 to 59% more weakly than r²SCAN+rVV10 does.", "r²SCAN+rVV10": 5.83, "rev-vdW-DF2": 6.11, "RPBE": 5.34}, {"member": "2", "note": "[surface] + 2 CO → [flat surface] + W(CO)₂. No carbonyl was checked against measurements, and these methods may all bind CO far too strongly. The hybrids bind two CO to gaseous CoCl₂, NiCl₂ and CuCl 24 to 59% more weakly than r²SCAN+rVV10 does.", "r²SCAN+rVV10": 3.29, "rev-vdW-DF2": 3.39, "RPBE": 2.94}, {"member": "3", "note": "[surface] + 3 CO → [flat surface] + W(CO)₃. No carbonyl was checked against measurements, and these methods may all bind CO far too strongly. The hybrids bind two CO to gaseous CoCl₂, NiCl₂ and CuCl 24 to 59% more weakly than r²SCAN+rVV10 does.", "r²SCAN+rVV10": 0.17, "rev-vdW-DF2": 0.25, "RPBE": 0.09}, {"member": "4", "note": "[surface] + 4 CO → [flat surface] + W(CO)₄. No carbonyl was checked against measurements, and these methods may all bind CO far too strongly. The hybrids bind two CO to gaseous CoCl₂, NiCl₂ and CuCl 24 to 59% more weakly than r²SCAN+rVV10 does.", "r²SCAN+rVV10": -1.99, "rev-vdW-DF2": -1.82, "RPBE": -1.77}, {"member": "5", "note": "[surface] + 5 CO → [flat surface] + W(CO)₅. No carbonyl was checked against measurements, and these methods may all bind CO far too strongly. The hybrids bind two CO to gaseous CoCl₂, NiCl₂ and CuCl 24 to 59% more weakly than r²SCAN+rVV10 does.", "r²SCAN+rVV10": -4.13, "rev-vdW-DF2": -3.87, "RPBE": -3.57}, {"member": "6", "note": "[surface] + 6 CO → [flat surface] + W(CO)₆. No carbonyl was checked against measurements, and these methods may all bind CO far too strongly. The hybrids bind two CO to gaseous CoCl₂, NiCl₂ and CuCl 24 to 59% more weakly than r²SCAN+rVV10 does.", "r²SCAN+rVV10": -6.28, "rev-vdW-DF2": -5.95, "RPBE": -5.34}], "agreement": {"margin": 0.03, "all methods but RPBE": {"on_each_member's_sign": {"agree": 6, "disagree": 0}, "on_each_pair's_order": {"agree": 15, "disagree": 0}}, "all methods": {"on_each_member's_sign": {"agree": 6, "disagree": 0}, "on_each_pair's_order": {"agree": 15, "disagree": 0}}, "rev-vdW-DF2 against r²SCAN+rVV10": {"on_each_member's_sign": {"agree": 6, "disagree": 0}, "on_each_pair's_order": {"agree": 15, "disagree": 0}, "mean_difference": 0.203, "mean_absolute_difference_as_percent_of_the_mean_size": 5.6, "mean_absolute_difference_in_changes_between_members_as_percent_of_their_mean_size": 2.2}, "RPBE against r²SCAN+rVV10": {"on_each_member's_sign": {"agree": 6, "disagree": 0}, "on_each_pair's_order": {"agree": 15, "disagree": 0}, "mean_difference": 0.133, "mean_absolute_difference_as_percent_of_the_mean_size": 12.2, "mean_absolute_difference_in_changes_between_members_as_percent_of_their_mean_size": 12.0}}}, {"quantity": "the energy of the whole removal from the bulk crystal, in eV", "methods_and_checks": ["A model of a step in thermal atomic layer etching. Materials and reagents are varied systematically, so this pair needn't be a known or workable etch. Each value is the energy of its equation's right side less the left, so a large positive one is a very unfavourable step. What isn't in square brackets is a gas. Each gas is the one written molecule, though some would condense or form dimers, as those of Al and Ga do strongly. Plane-wave PAW DFT, with no zero-point terms. Learned potentials proposed the structures, r²SCAN+rVV10 converged them, and any other method is a single point on those. RPBE has no dispersion term, so can put a state that dispersion binds, as it does a large adsorbed molecule, far too high. This sort of step hasn't been checked against measurements on surfaces."], "members": [{"member": "1", "note": "[W's share of the crystal] + CO → W(CO). No carbonyl was checked against measurements, and these methods may all bind CO far too strongly. The hybrids bind two CO to gaseous CoCl₂, NiCl₂ and CuCl 24 to 59% more weakly than r²SCAN+rVV10 does.", "r²SCAN+rVV10": 7.02, "rev-vdW-DF2": 7.1, "RPBE": 6.28}, {"member": "2", "note": "[W's share of the crystal] + 2 CO → W(CO)₂. No carbonyl was checked against measurements, and these methods may all bind CO far too strongly. The hybrids bind two CO to gaseous CoCl₂, NiCl₂ and CuCl 24 to 59% more weakly than r²SCAN+rVV10 does.", "r²SCAN+rVV10": 4.47, "rev-vdW-DF2": 4.38, "RPBE": 3.88}, {"member": "3", "note": "[W's share of the crystal] + 3 CO → W(CO)₃. No carbonyl was checked against measurements, and these methods may all bind CO far too strongly. The hybrids bind two CO to gaseous CoCl₂, NiCl₂ and CuCl 24 to 59% more weakly than r²SCAN+rVV10 does.", "r²SCAN+rVV10": 1.36, "rev-vdW-DF2": 1.24, "RPBE": 1.02}, {"member": "4", "note": "[W's share of the crystal] + 4 CO → W(CO)₄. No carbonyl was checked against measurements, and these methods may all bind CO far too strongly. The hybrids bind two CO to gaseous CoCl₂, NiCl₂ and CuCl 24 to 59% more weakly than r²SCAN+rVV10 does.", "r²SCAN+rVV10": -0.81, "rev-vdW-DF2": -0.83, "RPBE": -0.83}, {"member": "5", "note": "[W's share of the crystal] + 5 CO → W(CO)₅. No carbonyl was checked against measurements, and these methods may all bind CO far too strongly. The hybrids bind two CO to gaseous CoCl₂, NiCl₂ and CuCl 24 to 59% more weakly than r²SCAN+rVV10 does.", "r²SCAN+rVV10": -2.94, "rev-vdW-DF2": -2.89, "RPBE": -2.63}, {"member": "6", "note": "[W's share of the crystal] + 6 CO → W(CO)₆. No carbonyl was checked against measurements, and these methods may all bind CO far too strongly. The hybrids bind two CO to gaseous CoCl₂, NiCl₂ and CuCl 24 to 59% more weakly than r²SCAN+rVV10 does.", "r²SCAN+rVV10": -5.09, "rev-vdW-DF2": -4.96, "RPBE": -4.41}], "agreement": {"margin": 0.03, "all methods but RPBE": {"on_each_member's_sign": {"agree": 6, "disagree": 0}, "on_each_pair's_order": {"agree": 15, "disagree": 0}}, "all methods": {"on_each_member's_sign": {"agree": 6, "disagree": 0}, "on_each_pair's_order": {"agree": 15, "disagree": 0}}, "rev-vdW-DF2 against r²SCAN+rVV10": {"on_each_member's_sign": {"agree": 6, "disagree": 0}, "on_each_pair's_order": {"agree": 15, "disagree": 0}, "mean_difference": 0.005, "mean_absolute_difference_as_percent_of_the_mean_size": 2.3, "mean_absolute_difference_in_changes_between_members_as_percent_of_their_mean_size": 2.2}, "RPBE against r²SCAN+rVV10": {"on_each_member's_sign": {"agree": 6, "disagree": 0}, "on_each_pair's_order": {"agree": 15, "disagree": 0}, "mean_difference": -0.117, "mean_absolute_difference_as_percent_of_the_mean_size": 12.4, "mean_absolute_difference_in_changes_between_members_as_percent_of_their_mean_size": 11.9}}}]}